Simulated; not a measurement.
{"series": "Adsorption of MoO2Cl2 on H-ended Si, beyond DFT", "what_changes": "the face", "about": "These values are gathered from the members' own records, and the series may have further members that aren't given here. A pair of members is compared in the methods that have both. The methods disagree on it if two put it in opposite orders, each by more than any stated margin, and it's otherwise too close to tell if one is within that margin. Signs are counted likewise. A percentage is null where the mean size is within the margin. Agreement between methods doesn't show that they're right.", "quantities": [{"quantity": "adsorption energy, in eV", "methods_and_checks": ["Plane-wave PAW DFT, with one adsorbate in a periodic slab's cell. A learned potential proposed the poses, r²SCAN+rVV10 relaxed the best, and the other functionals took its lowest structure, which they relaxed again on metals and left as it was elsewhere, so another form may be lower in them. Each value is for the lowest structure found in which the adsorbate stays whole, counted from the clean slab and the free adsorbate, and is negative for binding. A member that reacted in every start, or in effect in its lowest structure, is missing. Reactions weren't searched for and no barrier was calculated, so a member with no remark on a lower product may be only metastable too. Members can also differ in their cell, as each one's coverage shows, and unlike surfaces in their slab's thickness and in how fully they're ended. The methods beyond DFT are single points on r²SCAN+rVV10's structures. The RPA takes the whole slab and PBEsol's orbitals, and rSE adds renormalised single excitations. A CCSD(T)-corrected value is RPA+rSE's on the slab, or failing that r²SCAN+rVV10's, plus CCSD(T)'s difference from it on a capped cluster."], "members": [{"member": "Si(100)-(2×1), with one H on each dimer atom", "note": "0.8 per nm²; no bond to the surface; the search also met a lower product of a reaction, at -1.39 eV in r²SCAN+rVV10; in r²SCAN+rVV10 its class is unchecked against measurements; in CCSD(T) its class is unchecked against measurements", "CCSD(T)-corrected": -0.48, "RPA+rSE": -0.52, "RPA": -0.35, "r²SCAN+rVV10": -0.44, "rev-vdW-DF2": -0.39, "RPBE-D3": -0.44, "HSE06-D3": -0.65, "ωB97M-V": -0.51}, {"member": "Si(111), with one H on each top Si atom", "note": "0.9 per nm²; no bond to the surface; the search also met a lower product of a reaction, at -0.43 eV in r²SCAN+rVV10; in r²SCAN+rVV10 its class is unchecked against measurements; in CCSD(T) its class is unchecked against measurements", "CCSD(T)-corrected": -0.34, "RPA+rSE": -0.34, "RPA": -0.26, "r²SCAN+rVV10": -0.3, "rev-vdW-DF2": -0.3, "RPBE-D3": -0.35, "HSE06-D3": -0.5, "ωB97M-V": -0.35}], "agreement": {"margin": 0.05, "all methods": {"on_each_member's_sign": {"agree": 2, "disagree": 0}, "on_each_pair's_order": {"agree": 1, "disagree": 0}}, "RPA+rSE against CCSD(T)-corrected": {"on_each_member's_sign": {"agree": 2, "disagree": 0}, "on_each_pair's_order": {"agree": 1, "disagree": 0}, "mean_difference": -0.02, "mean_absolute_difference_as_percent_of_the_mean_size": 4.9, "mean_absolute_difference_in_changes_between_members_as_percent_of_their_mean_size": 28.6}, "RPA against CCSD(T)-corrected": {"on_each_member's_sign": {"agree": 2, "disagree": 0}, "on_each_pair's_order": {"agree": 1, "disagree": 0}, "mean_difference": 0.105, "mean_absolute_difference_as_percent_of_the_mean_size": 25.6, "mean_absolute_difference_in_changes_between_members_as_percent_of_their_mean_size": 35.7}, "r²SCAN+rVV10 against CCSD(T)-corrected": {"on_each_member's_sign": {"agree": 2, "disagree": 0}, "on_each_pair's_order": {"agree": 1, "disagree": 0}, "mean_difference": 0.04, "mean_absolute_difference_as_percent_of_the_mean_size": 9.8, "mean_absolute_difference_in_changes_between_members_as_percent_of_their_mean_size": 0.0}, "rev-vdW-DF2 against CCSD(T)-corrected": {"on_each_member's_sign": {"agree": 2, "disagree": 0}, "on_each_pair's_order": {"agree": 1, "disagree": 0}, "mean_difference": 0.065, "mean_absolute_difference_as_percent_of_the_mean_size": 15.9, "mean_absolute_difference_in_changes_between_members_as_percent_of_their_mean_size": 35.7}, "RPBE-D3 against CCSD(T)-corrected": {"on_each_member's_sign": {"agree": 2, "disagree": 0}, "on_each_pair's_order": {"agree": 1, "disagree": 0}, "mean_difference": 0.015, "mean_absolute_difference_as_percent_of_the_mean_size": 6.1, "mean_absolute_difference_in_changes_between_members_as_percent_of_their_mean_size": 35.7}, "HSE06-D3 against CCSD(T)-corrected": {"on_each_member's_sign": {"agree": 2, "disagree": 0}, "on_each_pair's_order": {"agree": 1, "disagree": 0}, "mean_difference": -0.165, "mean_absolute_difference_as_percent_of_the_mean_size": 40.2, "mean_absolute_difference_in_changes_between_members_as_percent_of_their_mean_size": 7.1}, "ωB97M-V against CCSD(T)-corrected": {"on_each_member's_sign": {"agree": 2, "disagree": 0}, "on_each_pair's_order": {"agree": 1, "disagree": 0}, "mean_difference": -0.02, "mean_absolute_difference_as_percent_of_the_mean_size": 4.9, "mean_absolute_difference_in_changes_between_members_as_percent_of_their_mean_size": 14.3}}}]}